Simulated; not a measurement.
{"film": "amorphous In–Ga oxide (In:Ga = 1:2)", "defect": "one F in place of an O", "series": "F atoms in place of O in amorphous In–Ga oxide (In:Ga = 1:2), from site to site", "method": "Plane-wave PAW DFT in our DFT code, at the one k-point (¼, ¼, ¼) and at the film's own fixed lattice. r²SCAN found the structures, with the middle of a smooth cutoff at 330 eV in the searches and then at 540 eV. HSE06, DD-PBE0 and HISS are single points at those structures, at 510 eV. DD-PBE0 has 1/ε∞ = 0.284 of exact exchange, by the film's calculated ε∞, and HISS is a double range-separated hybrid. An even number of electrons was relaxed without spin, and then tested for a lower magnetic state in r²SCAN, but not in the hybrids. \"HSE06, relaxed\" is no single point, but has each structure converged again in HSE06. At each charge DFT relaxed starting structures about the site. Where a first round of those gave a form of the wanted sort, with an even number of electrons, a learned potential proposed more. The lowest form of that sort was taken, which needn't be the lowest in the cell. Where hops were searched, it then settled, step by step, into any lower minimum that it reaches with its charge kept, either over less than 0.2 eV or, if that minimum is no hop away, by a way no higher than its lowest hop. The film wasn't annealed about it. At +1 it's the ion F⁻ at the chosen O's site, or within 2.5 Å of it. At −1, r²SCAN searched for a form that traps two further electrons on metals, of which one lies within 4.2 Å of that site or of the ion. Where there is none, or the level (+1/−1) lies over the conduction edge, it's a shallow donor as far as this search shows, and any such trap is at most metastable. Its starts had the ion at or beside its site, so that form and level are for an ion that has had no time to diffuse away. Parting into a neutral vacancy and a distant ion is often lower, and is estimated apart, where both were calculated. That adds the vacancy's formation energy to that of the added ion that is its cell's lowest in r²SCAN, with no interaction or barrier. Charge 0 wasn't searched, since all three traps of one electron that we tested gave it to the band in a larger cell. A hop moves the defect by over 1.5 Å, or changes which anions are bonded to each other. It keeps its charge all the way, and in r²SCAN has a barrier back of at least 0.15 eV. Ways on which the charge leaves for a band weren't aimed at, and don't count. A move of under 2.5 Å counts only if the ion both loses a metal and gains one. Changing places with an O was hardly searched. A hop may only cross the void that it's in, and leaving that can take several times as much, so the lowest doesn't show how mobile it is. Its hops were aimed at places between the film's atoms. Most leave its own site vacant, though an O may move in. Those by way of a second vacancy, which may be far lower, weren't searched. A hop's barrier is r²SCAN's highest saddle over the start, with no zero-point energy or correction for images. Where it has several, those within 0.1 eV of that one were tested too, and some lower ones, as where its prefactor is large. Its rate adds the waiting time over any of them that lengthens the wait by a quarter or more in some method. An untested one may still be the slowest. A rate is along that one way, and counts no time in any minimum but the start. A hop's end may fall further. A single hop may be undone, so these aren't the activation energies of diffusion. Climbing-image nudged elastic bands (NEBs) ran towards the likeliest neighbouring minima. A saddle was sought at each hump, and any that converged was relaxed down both sides, until saddles, or NEBs with no hump, joined the two ends, or a few rounds had run. The lowest hops found are given, with each sort of end in turn. Rates are from harmonic transition-state theory with quantum modes and no thermal expansion, times Skodje and Truhlar's tunnelling factor for a parabolic barrier. A prefactor is one saddle's rate divided by exp(−barrier/kT), so it includes the zero-point energy, which the barrier leaves out. Every method's rate has r²SCAN's prefactor, in which any other mode within 15 cm⁻¹ of zero counts as 15. The modes are the whole cell's, at the lower cutoff. Structures and charges are r²SCAN's. A way that was still unjoined after a few rounds of NEBs was dropped, unless those put it under every joined hop, in which case more were run. In, Ga and Zn count as bonded to O, F or N within 2.65, 2.35 and 2.5 Å, and to Cl within 0.35 more. Two anions are bonded within 2.1 Å, or 2.3 with Cl. A metal's count of O leaves out an added O₂. Its bond to O is broken or made if it passes that length by 0.15 Å on both sides.", "film's_making": "The film is modelled by 8 cubic, periodic and stoichiometric cells of 180 atoms, with no surface and no hydrogen of their own. A learned potential cooled each from a melt, at 10 K/ps from 1,900 to 700 K, at no pressure. r²SCAN relaxed the cells to zero pressure, though a cube keeps a shear stress of about 1 GPa, and aged them: it put a vacancy (neutral, and +2) or a proton at each O, or a hydride beside each metal atom, relaxed, undid that and relaxed again, and kept any form that was over 0.04 eV lower with no O–O or metal–metal bond. A wider search can still find lower ones. A sputtered or ALD film isn't made so, and its structure may differ.", "known_errors": "At 14 sites of seven such defects in two compositions, r²SCAN's search was repeated with about twice the starts and paths. Two, of F and Cl in an O's place, found lower starts and hadn't ended. Of the others' 14 lowest barriers, eight stayed within 0.05 eV, and six fell, by 3 to 23%, so a lower hop is often missed. Converged again in cells four times as large, in r²SCAN at the lower cutoff, 13 barriers moved by 0.06 eV (root mean square; 4% of their mean), and one of them by about 20%. Another, which moves 26 atoms, didn't converge there. At the same structures, 94 r²SCAN barriers, none of them O₂'s, differed in VASP by 0.05 eV (root mean square; 4% of their mean), and the oxide ion's by 9%. Against the RPA at the same structures, 131 barriers of F, Cl, N₂ and the oxide ion differed by 8% in r²SCAN, 4% in HSE06, 5% in DD-PBE0 and 14% in HISS (root mean squares, over their mean of 1.3 eV). These defects' prefactors weren't tested, and nor was the harmonic approximation.", "lab_check": "We know of no measured barrier or rate that is surely this defect's, so these values are unchecked.", "cell": {"atoms": "In24 Ga48 O108", "side_Å": 13.02, "film's_density_g/cm³": 5.82}, "site": "cell 1, site 140 (In2Ga), an O that was chosen at random, apart from its cell's others, though its defect then led to a lower form of the cell", "charges": [{"charge": "+1", "start": {"it_is": "a fluoride ion", "its_anions": [{"atom": "F", "its_metals_(and_how_many_O_each_has)": "Ga at 2.06 Å (5 O), In at 2.23 Å (6 O), In at 2.27 Å (5 O)", "Bader_charge_e": -0.8}]}, "search": "18 relaxations at neighbouring places, 14 NEBs and 16 saddles, some of which may be the same, with some steps of its lowest way taken from another search in this cell, whose relaxations and NEBs aren't in these counts", "hops": [{"hop": "F moves to another place", "its_move_Å": 2.95, "its_metals": {"kept": "Ga", "lost": "In2", "gained": "Ga"}, "from_its_site_at_the_start_and_the_end_Å": [0.2, 3.0], "an_O_ends_within_1_Å_of_where_it_was": false, "saddles_on_the_way": 4, "film's_change": {"furthest_move": "F by 2.95 Å", "move_over_0.5_Å": "1 F, 9 O, 2 In and 4 Ga", "bonds_broken": "2 In–O and 9 Ga–O", "bonds_made": "4 In–O and 6 Ga–O"}, "saddle": {"its_unstable_mode_moves_most": "F", "its_anions": [{"atom": "F", "its_metals_(and_how_many_O_each_has)": "Ga at 1.81 Å (4 O), Ga at 2.27 Å (5 O), In at 2.53 Å (6 O)", "Bader_charge_e": -0.78}], "atoms_within_3.5_Å_of_the_moving_F_xyz": "F 0.00 0.00 0.00; Ga -1.62 -0.81 0.01; Ga -0.29 1.88 -1.24; O -2.04 1.12 -0.57; O -0.43 -2.27 0.63; O 1.50 1.27 -1.39; O 2.11 -0.71 1.09; In 1.35 1.28 1.71; O 0.13 2.53 0.63; Ga 1.43 -2.22 0.28; O -2.89 -1.01 1.36; O -0.34 1.41 -3.09; O -2.75 -1.68 -1.19", "imaginary_wavenumber_cm⁻¹": 126}, "end": {"it_is": "a fluoride ion", "its_anions": [{"atom": "F", "its_metals_(and_how_many_O_each_has)": "Ga at 1.86 Å (4 O), Ga at 2.32 Å (5 O)", "Bader_charge_e": -0.79}]}, "end_over_the_start_eV": {"r²SCAN": 1.33, "HSE06": 1.07, "DD-PBE0": 1.03, "HISS": 0.86, "HSE06, relaxed": 1.08}, "barrier_eV": {"r²SCAN": 1.97, "HSE06": 1.77, "DD-PBE0": 1.75, "HISS": 1.69, "HSE06, relaxed": 1.78}, "barrier's_range_across_methods": {"eV": 0.27, "percent_of_their_mean": 15}, "zero-point_change_eV": 0.05, "rates": {"100 °C": {"prefactor_THz": 0.29, "log10_of_the_rate_per_second": {"r²SCAN": -15.1, "HSE06": -12.5, "DD-PBE0": -12.1, "HISS": -11.4, "HSE06, relaxed": -12.6}, "range_in_decades": 3.7}, "250 °C": {"prefactor_THz": 0.39, "log10_of_the_rate_per_second": {"r²SCAN": -7.4, "HSE06": -5.5, "DD-PBE0": -5.2, "HISS": -4.7, "HSE06, relaxed": -5.5}, "range_in_decades": 2.6}, "400 °C": {"prefactor_THz": 0.44, "log10_of_the_rate_per_second": {"r²SCAN": -3.1, "HSE06": -1.6, "DD-PBE0": -1.4, "HISS": -1.0, "HSE06, relaxed": -1.7}, "range_in_decades": 2.1}}, "notes": ["Much of the cell rearranges on the way, so its barrier and prefactor may depend strongly on the cell's size."]}], "barriers_of_the_other_hops_that_were_found,_in_r²SCAN_at_the_lower_cutoff_eV": [2.22, 2.27, 2.42, 2.55, 2.81]}], "note_on_the_runs": "A run of rough relaxations has up to four, with the time of all and the steps of the longest.", "run_times": ["rough r²SCAN relaxations of a search, in our DFT code, 15 runs (180 atoms): 254 to 2,596 s each on 4 vCPUs (AMD EPYC, Intel Xeon).", "rough r²SCAN bands, with their saddles and descents, in our DFT code, 38 runs (180 atoms): 145 to 9,616 s each on 4 vCPUs (AMD EPYC, Intel Xeon).", "r²SCAN saddle search and single point, in our DFT code (180 atoms): 268 s on 8 vCPUs (Intel Xeon).", "single points in HSE06, DD-PBE0, HISS, with the search for lower states, in our DFT code, 2 runs (180 atoms): 43 to 59 s each on one H100.", "HSE06 saddle search and single point, in our DFT code (180 atoms): 41 s on one H100.", "r²SCAN relaxation and single point, in our DFT code (180 atoms): 206 s on 8 vCPUs (Intel Xeon).", "HSE06 relaxation and single point, in our DFT code (180 atoms): 35 s on one H100.", "the whole cell's rough r²SCAN force constants, by finite differences, in our DFT code, 2 runs (180 atoms): 257 to 289 s each on one H100."]}